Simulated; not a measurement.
{"step": "Al(N(CH3)2)Cl* → Al(N(CH3)2)* + Cl*", "face": "IrAl(110)", "method": "r²SCAN+rVV10 single points in two plane-wave PAW programs, our DFT code and VASP 6.6.1 (at 600 eV, mostly on its GW or hard potentials, with real-space projectors and from a rough start in RPBE), on a saddle and the minima on its two sides, as rev-vdW-DF2 made them from a learned potential's path. They share the slab of 64 atoms, the k-mesh and the smearing. Both values are without spin, so that they can be compared. rev-vdW-DF2 found no moment at the saddle, though r²SCAN may have a lower, magnetic state. The minima needn't be the lowest states of the reactants and products, and a star marks what is adsorbed. This tests the programs, and says nothing of the functional's own error.", "bonded": {"before": "Al to 2 Al and 2 Ir; Cl to 1 Al", "top": "Al to 2 Al and 2 Ir; Cl to 1 Al", "after": "Al to 2 Al and 2 Ir; Cl to 1 Al and 1 Ir"}, "top_above_the_minimum_before_it_eV": {"our DFT code": 0.22, "VASP": 0.225, "difference": "0.005 eV, 2.2% of their mean size"}, "top_above_the_minimum_after_it_eV": {"our DFT code": 0.177, "VASP": 0.176, "difference": "0.001 eV, 0.6% of their mean size"}, "run_times": ["r²SCAN+rVV10 single point on a slab in our DFT code, with a search for lower electronic states, 3 runs (75 atoms): 96 to 158 s each on 16 vCPUs (AMD EPYC, Intel Xeon)."]}